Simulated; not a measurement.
{"title": "Diffusion of Nb through NbO-type WN, as an interstitial", "series": ["Guests in NbO-type WN, between the sites", "Nb in conducting nitrides, between the sites"], "method": "Plane-wave PAW DFT in our DFT code, in a neutral periodic cell of the ideal crystal, of fixed size, at 0 K, with no zero-point energy or spin–orbit coupling. The learned potentials PET-MAD-S 1.6 and PET-OMat-S 1.0 proposed starting structures, and give none of the values. r²SCAN relaxed them with quicker settings: a 2×2×2 k-mesh, a smearing of 0.2 eV, coarser grids, larger cores for a host's late metals, and plane waves that fade out around 390 eV. r²SCAN's energies are single points at those structures, on a 6×6×6 mesh (interpolated from a coarser one) with that cutoff at 510 eV and a search for lower electronic and magnetic states, and are extrapolated from a smearing of 0.1 eV to none. PBEsol, RPBE and optB86b-vdW gave single points on the coarse mesh, with spin only where r²SCAN has moments and with those structures stretched to each one's own lattice, and take r²SCAN's correction for the mesh.", "search": "As the barrier was high, each potential first led a narrow search of its own. Since a low form had been set aside, a wider search let a displaced atom go about 5.8 Å from the guest, in place of 4.7. That one isn't kept. In the one that is, the potential found 45 forms and tried 163 paths between them. Over all the searches, r²SCAN made 71 relaxations, screened the saddles that could matter by single points, and made 41 climbing-image elastic bands, from bent starts. No saddle's vibrations were calculated. The search lets the guest push out a host atom that stays near, but adds no other defect to the ideal crystal. This is diffusion through the perfect lattice, while in a real film grain boundaries are often much faster.", "definitions": "The migration barrier is the highest saddle of the lowest path found on which the guest can travel without end, over the defect's lowest form. The highest saddle over the guest's own element is the solution energy plus the barrier. The guest comes from body-centred cubic Nb. A relaxation volume is by how much the defect would swell a free crystal, and directions are on the conventional cell's three axes.", "known_errors": "Interstitials' barriers in compounds haven't been checked against measurements. In tests, a final mesh 1.6 times as dense moved 9 barriers by 0.01 eV on average (0.4% of their size, and 0.03 eV at most), and 21 vacancies' formation energies by 0.03 eV on average (1.4% of their size, and 0.13 eV at most). Cells of twice the size moved 14 barriers by 0.09 eV on average (3.0% of their size, and 0.39 eV at most), and 12 vacancies' formation energies by 0.07 eV on average (2.3% of their size, and 0.29 eV at most). VASP in our DFT code's place moved 7 barriers by 0.01 eV on average (0.3% of their size, and 0.02 eV at most), and 4 vacancies' formation energies by 0.01 eV on average (0.3% of their size, and 0.02 eV at most). The search can miss a lower path or form. Of 53 routes that a test searched again, twice as hard and with other potentials, 4 ended with a saddle or a resting form over 0.1 eV lower, and 2 with one that much higher, by up to 23% of the barrier. ", "host": {"name": "NbO-type WN", "structure": "NbO type, which is rock salt with ordered vacancies on a quarter of both sites", "space_group": "Pm-3m (221)", "r²SCAN lattice constants, Å": [4.101, 4.101, 4.101], "r²SCAN bulk modulus, GPa": 371, "supercell": "96 sites, at least 11.6 Å from their images", "formation energy, eV per atom": {"r²SCAN": -0.48, "PBEsol": -0.55, "RPBE": -0.24, "optB86b-vdW": -0.54}, "r²SCAN mean Bader charges, e": {"W": 1.51, "N": -1.51}, "r²SCAN chemical potentials, in eV from the pure elements'": {"W-rich": {"W": 0.0, "N": -0.96}, "N-rich": {"W": -0.96, "N": 0.0}}}, "values": {"migration barrier, eV": {"r²SCAN": 6.77, "PBEsol": 7.04, "RPBE": 6.54, "optB86b-vdW": 6.8}, "solution energy, eV": {"r²SCAN": -0.63, "PBEsol": -1.11, "RPBE": -0.55, "optB86b-vdW": -0.96}, "highest saddle over the guest's own element, eV": {"r²SCAN": 6.14, "PBEsol": 5.93, "RPBE": 6.0, "optB86b-vdW": 5.83}, "directions": "That barrier is for travel along [0 0 1] or any equivalent.", "migration barrier in all three dimensions (an upper bound), eV": {"r²SCAN": 7.56, "PBEsol": 7.68, "RPBE": 7.16, "optB86b-vdW": 7.46}, "agreement": "r²SCAN, PBEsol, RPBE and optB86b-vdW put the migration barrier from 6.54 to 7.04 eV, a spread of 7% of r²SCAN's value."}, "rates": {"about": "Each is log₁₀ of a rate in s⁻¹, as ν exp(−E/kT) with that functional's energy. ν is 3.1 THz, the frequency in a sine-shaped well of the limiting hop's r²SCAN height, length and mass. That leaves out the entropy and the number of equivalent hops, which can add two or more decades, and an error of 0.1 eV is 0.75 decades at 400 °C.", "one interstitial's passages over the highest saddle": {"100 °C": {"r²SCAN": -79.0, "PBEsol": -82.6, "RPBE": -75.9, "optB86b-vdW": -79.3}, "400 °C": {"r²SCAN": -38.2, "PBEsol": -40.2, "RPBE": -36.5, "optB86b-vdW": -38.4}, "800 °C": {"r²SCAN": -19.3, "PBEsol": -20.6, "RPBE": -18.2, "optB86b-vdW": -19.4}}}, "the lowest form, in r²SCAN": {"form": "The guest lies off the sites, 2.05 Å from the nearest.", "guest's nearest atoms' distances, Å": {"N": [2.16, 2.16, 2.17, 2.17, 2.17, 2.17]}, "guest's Bader charge, e": 1.76, "guest's Bader volume, Å³": 9.9, "guest's moment, μB": 0.0, "relaxation volume, Å³": 8.8, "atoms around the guest (x y z from it, Å)": "N 0.00 0.00 -2.16; N 0.00 0.00 2.16; N 0.00 -2.17 0.00; N 2.17 0.00 0.00; N -2.17 0.00 0.00; N 0.00 2.17 0.00; W 0.00 -2.05 2.10; W 2.05 0.00 -2.10; W -2.05 0.00 -2.10; W 0.00 2.05 2.10; W 2.08 -2.08 0.00; W -2.08 -2.08 0.00; W 2.08 2.08 0.00; W -2.08 2.08 0.00; W 0.00 -2.13 -2.10; W 2.13 0.00 2.10; W -2.13 0.00 2.10; W 0.00 2.13 -2.10"}, "the highest saddle, in r²SCAN": {"on a hop in which": "an atom of W moves 2.94 Å", "guest's nearest atoms' distances, Å": {"N": [2.04, 2.09, 2.15, 2.22]}, "guest's Bader charge, e": 1.55, "guest's Bader volume, Å³": 11.4, "guest's moment, μB": 0.0, "relaxation volume, Å³": 18.1, "atoms around the guest (x y z from it, Å)": "N -2.04 0.03 0.04; N 0.11 -2.09 0.06; N 0.05 2.14 0.06; N 2.05 -0.02 0.85; W 1.12 -0.77 2.47; W 2.15 1.83 0.02; W -1.93 -0.11 2.10; W 2.19 -1.85 -0.09; W -2.02 0.06 -2.04; W 0.02 -2.00 -2.07; W 0.03 2.12 -2.05; W 2.09 0.04 -2.10; W 0.10 2.12 2.15; N -2.02 -2.00 -2.03"}, "path": {"about": "Energies here are r²SCAN's with the quicker settings, over form A, which is the lowest with the final ones. These hops can be repeated without end, and each round advances the guest by 4.1 Å along [0 0 1] on average.", "forms": {"A": {"energy, eV": 0.0, "form": "The guest lies off the sites, 2.05 Å from the nearest."}, "B": {"energy, eV": 0.55, "form": "The guest is on a site of W, 0.06 Å from its centre. An atom of W (3.1 Å from the guest) lies off the sites, 2.13 Å from an atom of N."}, "C": {"energy, eV": 1.53, "form": "The guest is on a site of W, 0.09 Å from its centre. Empty or shared site: N (3.6 Å from the guest). An atom of N (2.2 Å from the guest) lies off the sites, 2.17 Å from an atom of W. An atom of W (3.0 Å from the guest) lies off the sites, 2.11 Å from an atom of N."}, "D": {"energy, eV": 3.01, "form": "The guest is on a site of W, 0.06 Å from its centre. Empty or shared sites: W (2.9 Å from the guest), N (3.6 Å from the guest). An atom of N (2.1 Å from the guest) lies off the sites, 2.08 Å from an atom of W. An atom of W (2.9 Å from the guest) lies off the sites, 2.06 Å from an atom of N. An atom of W (4.7 Å from the guest) lies off the sites, 2.07 Å from an atom of N."}, "E": {"energy, eV": 4.65, "form": "The guest is on a site of W, 0.19 Å from its centre. Empty or shared sites: W (2.7 Å from the guest), N (3.4 Å from the guest). An atom of N (2.4 Å from the guest) lies off the sites, 1.94 Å from an atom of W. An atom of W (2.8 Å from the guest) lies off the sites, 2.08 Å from an atom of N. An atom of W (4.5 Å from the guest) lies off the sites, 2.1 Å from an atom of N."}, "F": {"energy, eV": 4.11, "form": "The guest is on a site of W, 0.06 Å from its centre. Empty or shared site: W (2.9 Å from the guest). An atom of W (3.0 Å from the guest) lies off the sites, 1.9 Å from an atom of N. An atom of W (4.9 Å from the guest) lies off the sites, 1.9 Å from an atom of N."}, "G": {"energy, eV": 5.11, "form": "The guest is on a site of W, 0.14 Å from its centre. Empty or shared site: W (2.8 Å from the guest). An atom of W (3.0 Å from the guest) lies off the sites, 2.13 Å from an atom of N. An atom of W (3.3 Å from the guest) lies off the sites, 2.11 Å from an atom of N."}, "H": {"energy, eV": 3.74, "form": "The guest is on a site of W, 0.15 Å from its centre. Empty or shared site: W (3.0 Å from the guest). An atom of W (3.0 Å from the guest) lies off the sites, 1.9 Å from an atom of N. An atom of W (3.0 Å from the guest) lies off the sites, 1.9 Å from an atom of N."}}, "hops": [{"from": "B", "to": "C", "in which": "an atom of N moves 2.91 Å", "top, eV": 4.0}, {"from": "C", "to": "D", "in which": "an atom of W moves 2.6 Å", "top, eV": 5.84}, {"from": "D", "to": "E", "in which": "an atom of N moves 1.57 Å", "top, eV": 5.0}, {"from": "E", "to": "F", "in which": "an atom of N moves 1.28 Å", "top, eV": 4.86}, {"from": "F", "to": "G", "in which": "the guest moves 2.78 Å", "top, eV": 6.5}, {"from": "G", "to": "H", "in which": "an atom of W moves 2.94 Å", "top, eV": 6.95}, {"from": "H", "to": "G", "in which": "an atom of W moves 2.94 Å", "top, eV": 6.95}, {"from": "G", "to": "F", "in which": "the guest moves 2.78 Å", "top, eV": 6.5}, {"from": "F", "to": "E", "in which": "an atom of N moves 1.28 Å", "top, eV": 4.86}, {"from": "E", "to": "D", "in which": "an atom of N moves 1.57 Å", "top, eV": 5.0}, {"from": "D", "to": "C", "in which": "an atom of W moves 2.6 Å", "top, eV": 5.84}, {"from": "C", "to": "B", "in which": "an atom of N moves 2.91 Å", "top, eV": 4.0}]}, "run_times": ["r²SCAN relaxation of the perfect supercell, in our DFT code (96 atoms): 46 s on 16 vCPUs (AMD EPYC).", "r²SCAN single points at the full cutoff, on the fine mesh with a search for lower electronic states, and on the coarse mesh, in our DFT code (96 atoms): 579 s on 16 vCPUs (AMD EPYC).", "single points in PBEsol, RPBE, optB86b-vdW, in our DFT code (96 atoms): 85 s on 8 vCPUs (AMD EPYC).", "relaxations of a reference crystal or molecule in each functional, in our DFT code, 8 runs (1 to 6 atoms): 7 to 14 s each on 8 vCPUs (AMD EPYC).", "a search for forms and paths with the learned potential PET-OMat-S 1.0, which only proposes structures, 2 runs (97 atoms): 2,605 to 3,617 s each on 8 vCPUs (AMD EPYC).", "a stretch of the search for the lowest path, which is many r²SCAN relaxations and elastic bands, in our DFT code, 3 runs (97 atoms): 262 to 804 s each on one H100.", "a search for forms and paths with the learned potential PET-MAD-S 1.6, which only proposes structures (97 atoms): 4,478 s on 8 vCPUs (AMD EPYC).", "r²SCAN single points at the full cutoff, on the fine mesh with a search for lower electronic states, and on the coarse mesh, in our DFT code, 4 runs (97 atoms): 35 to 45 s each on one H100.", "single points in PBEsol, RPBE, optB86b-vdW, in our DFT code (97 atoms): 20 s on one H100."]}